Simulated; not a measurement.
{"material": "Pm-3m TlBr(100) on I-42m Cu₂WS₄(001)", "family": "junctions of semiconductors and insulators", "design": {"substrate": "Cu2WS4", "film": "TlBr", "fit": 1}, "method": "One abrupt interface between two stoichiometric slabs in vacuum, at 0 K, with the film strained to the substrate. Indices are on the axes of each space group's standard setting. Each crystal was relaxed beforehand in r²SCAN+rVV10 in VASP. The learned potential PET-MAD ranked its faces and endings, and with D3 chose the arrangement, and but for magnetic metals and some other magnets set the film's thinning and inner displacements and each slab's far face, which DFT holds as they are. r²SCAN+rVV10 in our DFT code (PAW, 480 eV, dipole correction) relaxed up to 6 Å on each side of the interface, and the same atoms of each slab alone, for up to three pairs of endings. The values are those of the pair with the highest work of separation less the cost of its two cuts, which is the potential's less what the bare slabs gain in DFT. Band edges are those of the unstrained bulk crystals in HSE06, plus any spin–orbit shift, lined up by the atoms' potentials in each slab's middle, and followed to the interface along any field there. The spin–orbit shifts of TlBr are HSE06's own, on that build. They're how far the whole zone's edges move, against the mean potential, when the coupling is turned on. The spin–orbit shifts of Cu₂WS₄ are from r²SCAN in VASP.", "check_against_measurements": {"summary": "The valence offsets were compared with published measurements on 103 pairs, whatever face was measured, and the conduction offsets on 40, many of them derived from measured gaps. They were 0.91 and 0.93 eV off (root mean square). Half of the valence offsets were within 0.38 eV, but 19 missed by over 1 eV, and the worst by 3.9 eV. Sorted afterwards, those with a face that is said to be made neutral by a partly filled plane, or with a warning of a field, did no better than predicting no change, and those with a gap of over 6 eV were about 1.2 eV off. The work and the dipole are unchecked. About a fifth of the library was added after this comparison: most of its magnets, ordered alloys and semimetals, every crystal of over 24 atoms, and those with Pr, Nd or a noble gas.", "properties": {"valence offset": {"bar": "missed, with a mean error in a change of 0.92 eV, against a bar of 0.35 and 1.76 for predicting no change", "least_change_taken_as_resolved": "0.95 eV"}, "conduction offset": {"bar": "missed, with a mean error in a change of 0.70 eV, against a bar of 0.35 and 1.42 for predicting no change", "least_change_taken_as_resolved": "0.95 eV"}}}, "known_limit": "Our DFT code often warns that a k-mesh, which is shifted off Γ, lacks the crystal's symmetry. For 107 bulk crystals with that warning, the HSE06 gaps were within 0.1 eV of VASP's. Its effect on the slabs is untested.", "warnings": ["Nothing tests how far the two crystals would react in time, or whether this interface could be grown. Other faces, endings or oxygen contents can give very different values."], "caution": "Some of these results are doubtful; see the notes after them.", "substrate": {"formula": "Cu2WS4", "space_group": "I-42m", "lattice_lengths_A": [5.397, 5.397, 10.104], "face": "(001)", "cells_in_the_ending": 1, "outer_planes_before_relaxing": "S₂, Cu₂W at 1.3 Å, S₂ at 2.6 Å", "on_the_relaxed_bare_face": "each element's outermost atom lies at a depth of 0.0 Å for S, 1.3 Å for W and 1.3 Å for Cu", "hse06_gap_eV": 2.3, "r2scan_rvv10_gap_without_spin_orbit_coupling_eV": 1.61, "spin_orbit_coupling_included": true, "bare_ionisation_energy_eV": 6.33, "bare_electron_affinity_eV": 4.02}, "film": {"formula": "TlBr", "space_group": "Pm-3m", "lattice_lengths_A": [3.952, 3.952, 3.952], "face": "(100)", "cells_in_the_ending": 2, "outer_planes_before_relaxing": "Tl, Br₂ at 2.0 Å", "on_the_relaxed_bare_face": "each element's outermost atom lies at a depth of 0.0 Å for Tl and 1.6 Å for Br", "note": "The lattice lengths are the unstrained crystal's, and the bare levels the strained film's.", "hse06_gap_eV": 1.81, "r2scan_rvv10_gap_without_spin_orbit_coupling_eV": 2.19, "spin_orbit_coupling_included": true, "bare_ionisation_energy_eV": 4.92, "bare_electron_affinity_eV": 3.11}, "fit": "2 cells of TlBr(100) on 1 of Cu₂WS₄(001), with [01-1] along [100], in 29.1 Å² and 48 atoms; the film is strained by −3.4% and −3.4% in the plane and +2.7% along its normal", "values": {"valence_offset_eV": 1.31, "conduction_offset_eV": 0.81, "work_of_separation_J_per_m2": 0.25, "shortest_distance_across_A": 3.62, "interface_dipole_eV": -0.1, "alignment": "staggered (type II), with the lower conduction edge in Cu₂WS₄ and the higher valence edge in TlBr"}, "standard_errors": {}, "definitions": {"valence_offset_eV": "The film's valence edge less the substrate's.", "conduction_offset_eV": "The film's conduction edge less the substrate's.", "work_of_separation_J_per_m2": "The energy to part the interface into two relaxed slabs, with the film still strained.", "shortest_distance_across_A": "The shortest distance between an atom of the substrate and one of the film.", "interface_dipole_eV": "How far joining raises the film's levels against the substrate's, from where a common vacuum level puts them."}, "search": ["the learned potential PET-MAD, with D3's dispersion, relaxed 32 placings, and has a work of separation of 0.28 J/m² for this one", "Cu₂WS₄ ends, before relaxing and in one cell of its face, in S₂, Cu₂W at 1.3 Å, S₂ at 2.6 Å", "TlBr(100) is made neutral by a partly filled outer plane, and ends, before relaxing and in 2 cells of its face, in Tl, Br₂ at 2.0 Å"], "other_endings": [], "bonding": "shortest distance across 3.62 Å (Tl–S, the film's atom first); contacts within 1.17 times their covalent radii and 0.7 Å of both atoms' shortest: none", "structure": {"cell_A": [[5.397, 0.0, 0.0], [0.0, 5.397, 0.0], [0.0, 0.0, 53.76]], "symbols": "S S Cu Cu W S S S S Cu Cu W S S S S Cu Cu W S S S S Cu Cu W S S Tl Br Br Tl Tl Br Br Tl Tl Br Br Tl Tl Br Br Tl Tl Br Br Tl", "substrate_atoms": 28, "positions_from_the_learned_potential_A": [[3.99, 3.99, 6.86], [1.41, 1.41, 6.86], [0.0, 2.69, 8.16], [2.7, 0.0, 8.16], [2.7, 2.7, 8.15], [1.41, 3.98, 9.45], [3.98, 1.41, 9.45], [1.29, 1.29, 11.98], [4.11, 4.11, 11.98], [2.7, 0.0, 13.27], [0.0, 2.7, 13.27], [0.0, 0.0, 13.27], [4.11, 1.29, 14.56], [1.29, 4.11, 14.56], [3.99, 3.99, 17.03], [1.41, 1.41, 17.03], [0.0, 2.7, 18.32], [2.7, 0.0, 18.32], [2.7, 2.7, 18.32], [1.41, 3.99, 19.61], [3.99, 1.41, 19.61], [1.28, 1.29, 22.13], [4.1, 4.11, 22.13], [2.7, 0.0, 23.41], [5.39, 2.71, 23.41], [5.39, 0.01, 23.41], [4.11, 1.3, 24.71], [1.29, 4.12, 24.71], [4.16, 4.2, 46.9], [4.16, 1.5, 45.28], [1.45, 4.2, 45.27], [4.16, 4.2, 42.97], [1.46, 1.5, 43.42], [4.16, 1.5, 41.13], [1.46, 4.2, 41.13], [4.16, 4.2, 39.1], [1.46, 1.5, 39.1], [4.16, 1.5, 37.07], [1.46, 4.2, 37.07], [4.16, 4.2, 35.04], [1.46, 1.5, 35.04], [4.16, 1.5, 33.01], [1.46, 4.2, 33.01], [4.17, 4.19, 30.66], [1.46, 1.5, 31.05], [4.16, 1.49, 28.89], [1.47, 4.2, 28.88], [1.46, 1.48, 27.19]], "relaxed_positions_A": [[3.99, 3.99, 6.86], [1.41, 1.41, 6.86], [0.0, 2.69, 8.16], [2.7, 0.0, 8.16], [2.7, 2.7, 8.15], [1.41, 3.98, 9.45], [3.98, 1.41, 9.45], [1.29, 1.29, 11.98], [4.11, 4.11, 11.98], [2.7, 0.0, 13.27], [0.0, 2.7, 13.27], [0.0, 0.0, 13.27], [4.11, 1.29, 14.56], [1.29, 4.11, 14.56], [3.99, 3.99, 17.03], [1.41, 1.41, 17.03], [0.0, 2.7, 18.32], [2.7, 0.0, 18.32], [2.7, 2.7, 18.32], [1.41, 3.99, 19.61], [3.99, 1.41, 19.61], [1.29, 1.3, 22.14], [4.11, 4.12, 22.14], [2.7, 0.01, 23.43], [5.4, 2.71, 23.43], [5.4, 0.01, 23.43], [4.12, 1.3, 24.73], [1.29, 4.12, 24.73], [4.16, 4.19, 46.78], [4.16, 1.49, 45.16], [1.45, 4.19, 45.16], [4.16, 4.19, 42.85], [1.46, 1.49, 43.3], [4.16, 1.49, 41.02], [1.46, 4.19, 41.02], [4.16, 4.19, 38.99], [1.46, 1.49, 38.99], [4.16, 1.49, 36.96], [1.46, 4.19, 36.96], [4.16, 4.19, 34.93], [1.46, 1.49, 34.93], [4.16, 1.49, 32.9], [1.46, 4.19, 32.9], [4.16, 4.19, 30.63], [1.46, 1.49, 31.03], [4.16, 1.49, 28.78], [1.46, 4.18, 28.78], [1.45, 1.47, 27.19]], "largest_force_eV_per_A": 0.019}, "notes_on_the_results": {"warnings": ["TlBr's bare levels, and so the dipole, are those of its partly filled plane, and may be far from a real surface's. So may the line-up, where the crystals hardly bond.", "The comparison with measurements had no search of the whole zone, and took every spin–orbit shift from r²SCAN, so it doesn't test how the edges of TlBr are found here."]}, "run_times": ["structure search with the learned potential PET-MAD and D3 (48 atoms): 109 s on 16 vCPUs (AMD EPYC).", "r²SCAN+rVV10 potentials and edges of a bulk crystal in our DFT code, 2 runs (2 to 7 atoms): 5 to 9 s each on 16 vCPUs (AMD EPYC, Intel Xeon).", "HSE06 band edges of a bulk crystal in our DFT code, 2 runs (2 to 7 atoms): 5 to 12 s each on 16 vCPUs (AMD EPYC).", "r²SCAN+rVV10 relaxation of a slab in our DFT code, 3 runs (20 to 48 atoms): 24 to 170 s each on 16 vCPUs (AMD EPYC).", "r²SCAN+rVV10 single point of a slab in our DFT code, 3 runs (20 to 48 atoms): 7 to 29 s each on 16 vCPUs (AMD EPYC).", "HSE06 band edges of Cu₂WS₄, at listed points and over the zone, in our DFT code (7 atoms): 15 s on 16 vCPUs (AMD EPYC).", "HSE06 band edges of TlBr, at listed points and over the zone, in our DFT code (2 atoms): 7 s on 16 vCPUs (AMD EPYC).", "HSE06 band edges of TlBr over the zone, without and with spin–orbit coupling, each started from r²SCAN, in our DFT code (2 atoms): 58 s on 16 vCPUs (Intel Xeon)."]}